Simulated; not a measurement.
{"formula": "Li4MgPoO6", "space_group": "C2", "property": "band gap", "method": {"name": "HSE06, without phonons or spin–orbit coupling, but for the values that name the coupling", "program": "dft", "known_error": "In our tests on 150 semiconductors to which it gave 1 to 4 eV, HSE06 missed the measured gap by 0.3 eV on average, and was up to about 1 eV too narrow in ionic ones."}, "notes": ["The change that spin–orbit coupling makes to the gap is from HSE06 made self-consistent with it.", "Coordinates of k are in the reciprocal axes of the conventional cell.", "The remaining notes are on the crystal's structure and ground state.", "Nearly all the compounds of Po from which the hull is built are copies of like elements' compounds, so a missing competing phase is likelier than usual."], "structure": {"cell": {"a": 5.256, "b": 9.069, "c": 5.208, "beta": 109.88}, "sites": [["Li", "2a", 0, 0, 0], ["Li", "2a", 0, 0.3182, 0], ["Li", "2a", 0, 0.6657, 0], ["Li", "2b", 0, 0.1598, 0.5], ["Mg", "2b", 0, 0.8279, 0.5], ["Po", "2b", 0, 0.4937, 0.5], ["O", "4c", 0.2303, 0.6574, 0.7394], ["O", "4c", 0.2418, 0.4891, 0.2675], ["O", "4c", 0.2519, 0.8366, 0.262]], "relaxed_in": "r²SCAN", "starting_structure": "a guess, made by putting other elements into another crystal's structure, with its cell estimated from like compounds, by learned potentials and a fit to DFT's volumes"}, "values": {"band_gap_eV": 3.46, "gap_type": "indirect", "valence_top_at": "zone-boundary point k = (0, 1, 0)", "conduction_bottom_at": "Γ", "least_direct_gap_eV": 3.66, "least_direct_gap_at": "Γ", "band_gap_with_spin_orbit_eV": 3.5, "least_direct_gap_with_spin_orbit_eV": 3.69}, "ground_state": {"method": "r²SCAN", "program": "dft", "energy_above_hull_meV_per_atom": 0, "band_gap_eV": 2.41, "band_gap_with_spin_orbit_eV": 2.44, "magnetic_order": "none"}, "run_times": {"this_property": ["HSE06 single point with band energies (12 atoms, 100 k-points, bands at 5 k-points): 38 s on 16 vCPUs (Intel Xeon).", "HSE06 single point (12 atoms, 36 k-points): 12 s on 16 vCPUs (Intel Xeon).", "HSE06+SOC single point (12 atoms, 36 k-points): 67 s on 16 vCPUs (Intel Xeon).", "Together these used 31 vCPU-minutes."]}}